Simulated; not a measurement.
{"formula": "Ba3Sr2Si2N6", "space_group": "C2/c", "property": "band gap", "method": {"name": "HSE06, without phonons or spin–orbit coupling, but for the values that name the coupling", "program": "dft", "known_error": "In our tests on 150 semiconductors to which it gave 1 to 4 eV, HSE06 missed the measured gap by 0.3 eV on average, and was up to about 1 eV too narrow in ionic ones."}, "notes": ["Coordinates of k are in the reciprocal axes of the conventional cell."], "structure": {"cell": {"a": 10.289, "b": 6.895, "c": 13.564, "beta": 100.5}, "sites": [["Ba", "4e", 0, 0.1032, 0.25], ["Ba", "8f", 0.0576, 0.2336, 0.9918], ["Sr", "8f", 0.1548, 0.4377, 0.7128], ["Si", "8f", 0.2235, 0.3561, 0.4241], ["N", "8f", 0.0683, 0.4482, 0.3744], ["N", "8f", 0.1601, 0.0841, 0.6509], ["N", "8f", 0.2168, 0.0943, 0.4447]], "relaxed_in": "r²SCAN", "starting_structure": "a guess, made by putting other elements into another crystal's structure, and relaxing or resizing it with learned potentials"}, "values": {"band_gap_eV": 2.28, "gap_type": "indirect", "valence_top_at": "zone-boundary point k = (1, 0, 0)", "conduction_bottom_at": "Γ", "least_direct_gap_eV": 2.37, "least_direct_gap_at": "Γ", "band_gap_with_spin_orbit_eV": 2.28}, "ground_state": {"method": "r²SCAN", "program": "dft", "energy_above_hull_meV_per_atom": 0, "band_gap_eV": 1.64, "magnetic_order": "none"}, "notes_on_the_results": {"notes": ["Spin–orbit coupling doesn't change the gap in r²SCAN on this structure, and so is taken not to change HSE06's."]}, "run_times": {"this_property": ["HSE06 single point with band energies (26 atoms, 30 k-points, bands at 4 k-points): 28 s on 32 vCPUs (AMD EPYC).", "r²SCAN+SOC single point with band energies (26 atoms, 24 k-points, with a search for the band edges over many further k-points): 33 s on 16 vCPUs (AMD EPYC).", "Together these used 24 vCPU-minutes.", "Of these, the runs added for a study of the band edges with spin–orbit coupling (methods run: r²SCAN+SOC) used 8.8 vCPU-minutes.", "A calculation may also rest on runs that weren't added for it."]}}